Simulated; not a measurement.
{"formula": "Ba2LaB18", "space_group": "P4/mmm", "property": "plasma frequency and Fermi velocity", "method": {"name": "r²SCAN", "program": "The DFT code and BoltzTraP2 26.3.1", "known_error": "In our tests on 28 metals, its plasma frequencies missed the measured ones by 13% in the median and were mostly too high, most of all in the magnets Fe and FeSn, at 1.7 and 2.6 times the measured."}, "notes": ["BoltzTraP2 interpolated the bands from 576 irreducible k-points. The sums over the Fermi surface are at 300 K, without spin–orbit coupling. The plasma frequency is Drude's, unscreened. All electrons are taken to have one mean free path λ, which isn't calculated. Correlations that make electrons heavier are left out."], "values": {"plasma_frequency_eV": 3.15, "rms_fermi_velocity_1e5_m_per_s": 8.2, "resistivity_times_mean_free_path_1e-16_ohm_m2": 41.6, "lowest_plasma_frequency_eV": 2.16, "highest_plasma_frequency_eV": 3.55, "resistivity_times_mean_free_path_along_best_axis_1e-16_ohm_m2": 33.4, "resistivity_times_mean_free_path_along_worst_axis_1e-16_ohm_m2": 81.1}, "structure": {"cell": {"a": 4.223, "c": 12.684}, "sites": [["Ba", "2g", 0, 0, 0.3332], ["La", "1a", 0, 0, 0], ["B", "2h", 0.5, 0.5, 0.0658], ["B", "2h", 0.5, 0.5, 0.2631], ["B", "2h", 0.5, 0.5, 0.4011], ["B", "4o", 0.2043, 0.5, 0.5], ["B", "8t", 0.2028, 0.5, 0.1634]], "relaxed_in": "r²SCAN", "starting_structure": "a guess, made by putting other elements into another crystal's structure, and relaxing or resizing it with learned potentials"}, "ground_state": {"method": "r²SCAN", "program": "dft", "energy_above_hull_meV_per_atom": 0, "magnetic_order": "none"}, "notes_on_the_results": {"notes": ["The plasma frequency is 3.55 eV in the ab plane and 2.16 along c, with a root mean square of 3.15. On their own k-mesh, these sums have 0.061 states per eV and atom at the Fermi level.", "The resistivity times λ is 33.4 × 10⁻¹⁶ Ω m² in the ab plane and 81.1 along c, with a harmonic mean of 41.6."]}, "run_times": {"this_property": ["r²SCAN single point with band energies, 7 runs (21 atoms, 243 k-points): from 9 s (bands at 45 k-points) to 18 s (bands at 320 k-points) on 16 vCPUs (AMD EPYC), summing to 94 s.", "BoltzTraP2, band interpolation and Boltzmann transport, 4 runs (21 atoms, 3 bands): from 5 s (45 irreducible k-points) to 7 s (576 irreducible k-points) on 4 vCPUs (AMD EPYC), summing to 22 s.", "Together these used 27 vCPU-minutes."]}}